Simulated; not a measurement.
{"material": "R-3m RbSmSe₂(10-14) on P-4m2 InGaAs₂(100) [zincblende (110)]", "family": "junctions of semiconductors and insulators", "design": {"substrate": "InGaAs2", "film": "RbSmSe2", "fit": 1}, "method": "One abrupt interface between two stoichiometric slabs in vacuum, at 0 K, with the film strained to the substrate. Indices are on the axes of each space group's standard setting. Each crystal was relaxed beforehand in r²SCAN+rVV10 in VASP. The learned potential PET-MAD ranked its faces and endings, and with D3 chose the arrangement, and but for magnetic metals and some other magnets set the film's thinning and inner displacements and each slab's far face, which DFT holds as they are. r²SCAN+rVV10 in our DFT code (PAW, 480 eV, dipole correction) relaxed up to 6 Å on each side of the interface, and the same atoms of each slab alone, for up to three pairs of endings. The values are those of the pair with the highest work of separation less the cost of its two cuts, which is the potential's less what the bare slabs gain in DFT. Band edges are those of the unstrained bulk crystals in HSE06, plus any spin–orbit shift from r²SCAN in VASP, lined up by the atoms' potentials in each slab's middle, and followed to the interface along any field there.", "check_against_measurements": {"summary": "The valence offsets were compared with published measurements on 103 pairs, whatever face was measured, and the conduction offsets on 40, many of them derived from measured gaps. They were 0.91 and 0.93 eV off (root mean square). Half of the valence offsets were within 0.38 eV, but 19 missed by over 1 eV, and the worst by 3.9 eV. Sorted afterwards, those with a face that is said to be made neutral by a partly filled plane, or with a warning of a field, did no better than predicting no change, and those with a gap of over 6 eV were about 1.2 eV off. The work and the dipole are unchecked. About a fifth of the library was added after this comparison: most of its magnets, ordered alloys and semimetals, every crystal of over 24 atoms, and those with Pr, Nd or a noble gas.", "properties": {"valence offset": {"bar": "missed, with a mean error in a change of 0.92 eV, against a bar of 0.35 and 1.76 for predicting no change", "least_change_taken_as_resolved": "0.95 eV"}, "conduction offset": {"bar": "missed, with a mean error in a change of 0.70 eV, against a bar of 0.35 and 1.42 for predicting no change", "least_change_taken_as_resolved": "0.95 eV"}}}, "known_limit": "Where our DFT code holds a lanthanide's 4f shell in the core, it uses pslibrary's PAW files with an added f projector. That projector was set by agreement with VASP, so a repeat in VASP isn't wholly independent.", "warnings": ["Under this face, InGaAs₂'s ordered cell has planes with unlike shares of In and Ga, where a random alloy's are alike. So its bare levels and the values belong to this ordering and ending, and needn't be the alloy's.", "The 4f electrons of Sm are held in the core, as for a trivalent atom, by pslibrary's PAW files with an added f projector that was set by agreement with VASP.", "InGaAs₂ is a small ordered cell, which stands for a crystal whose mixed atoms are usually disordered. Its gap and band edges may differ from a random one's by a few tenths of an eV.", "Nothing tests how far the two crystals would react in time, or whether this interface could be grown. Other faces, endings or oxygen contents can give very different values."], "substrate": {"formula": "InGaAs2", "space_group": "P-4m2", "lattice_lengths_A": [4.129, 4.129, 5.929], "face": "(100)", "cells_in_the_ending": 1, "outer_planes_before_relaxing": "InAs, GaAs at 2.1 Å", "on_the_relaxed_bare_face": "each element's outermost atom lies at a depth of 0.0 Å for As, 0.6 Å for In and 2.2 Å for Ga", "hse06_gap_eV": 0.56, "r2scan_rvv10_gap_without_spin_orbit_coupling_eV": 0.33, "spin_orbit_coupling_included": true, "bare_ionisation_energy_eV": 4.96, "bare_electron_affinity_eV": 4.4}, "film": {"formula": "RbSmSe2", "space_group": "R-3m", "lattice_lengths_A": [4.289, 4.289, 23.726], "face": "(10-14)", "cells_in_the_ending": 1, "outer_planes_before_relaxing": "RbSmSe, Se at 0.4 Å", "on_the_relaxed_bare_face": "each element's outermost atom lies at a depth of 0.0 Å for Rb, 0.1 Å for Se and 0.6 Å for Sm", "note": "The lattice lengths are the unstrained crystal's, and the bare levels the strained film's.", "hse06_gap_eV": 2.51, "r2scan_rvv10_gap_without_spin_orbit_coupling_eV": 2.19, "spin_orbit_coupling_included": true, "bare_ionisation_energy_eV": 4.57, "bare_electron_affinity_eV": 2.06}, "fit": "2 cells of RbSmSe₂(10-14) on 3 of InGaAs₂(100), with [1-210] along [010], in 73.4 Å² and 120 atoms; the film is strained by −3.7% and −4.7% in the plane and +1.6% along its normal", "values": {"valence_offset_eV": -0.8, "conduction_offset_eV": 1.16, "work_of_separation_J_per_m2": 0.59, "shortest_distance_across_A": 2.73, "interface_dipole_eV": -1.19, "alignment": "straddling (type I), with the lower conduction edge in InGaAs₂ and the higher valence edge in InGaAs₂"}, "standard_errors": {}, "definitions": {"valence_offset_eV": "The film's valence edge less the substrate's.", "conduction_offset_eV": "The film's conduction edge less the substrate's.", "work_of_separation_J_per_m2": "The energy to part the interface into two relaxed slabs, with the film still strained.", "shortest_distance_across_A": "The shortest distance between an atom of the substrate and one of the film.", "interface_dipole_eV": "How far joining raises the film's levels against the substrate's, from where a common vacuum level puts them."}, "search": ["the learned potential PET-MAD, with D3's dispersion, relaxed 32 placings of 2 pairs of endings, and has a work of separation of 0.58 J/m² for this one", "InGaAs₂ ends, before relaxing and in one cell of its face, in InAs, GaAs at 2.1 Å", "RbSmSe₂ ends, before relaxing and in one cell of its face, in RbSmSe, Se at 0.4 Å", "InGaAs₂'s indices are on its ordered cell's axes, and its (100) is the (110) face of its parent zincblende", "the potential has no spin, and was given Y in place of Sm"], "other_endings": ["in the same DFT with InGaAs₂ ending in GaAs, InAs at 2.1 Å, which ranks 0.06 J/m² behind: valence offset −0.82 eV, conduction offset +1.13 eV, dipole −1.43 eV and work of separation 0.53 J/m², with a bare ionisation energy of 5.18 eV for InGaAs₂ and Se–Ga nearest across (its joined cell's furthest atom, of Se, moved 1.22 Å; less sure, for a rearranged joined cell)"], "bonding": "shortest distance across 2.73 Å (Se–In, the film's atom first); contacts within 1.17 times their covalent radii and 0.7 Å of both atoms' shortest: Se–In 2.7 per nm² at 2.73–2.82 Å, Sm–As 2.7 per nm² at 3.07–3.09 Å, Rb–As 2.7 per nm² at 3.17–3.41 Å", "structure": {"cell_A": [[4.129, 0.0, 0.0], [0.0, 17.787, 0.0], [0.0, 0.0, 56.0]], "symbols": "Ga As In As Ga As In As Ga As In As Ga As In As Ga As In As Ga As In As Ga As In As Ga As In As Ga As In As Ga As In As Ga As In As Ga As In As Ga As In As Ga As In As Ga As In As Ga As In As Ga As In As Ga As In As Se Rb Sm Se Se Rb Sm Se Se Rb Sm Se Se Rb Sm Se Se Rb Sm Se Se Rb Sm Se Se Rb Sm Se Se Rb Sm Se Se Rb Sm Se Se Rb Sm Se Se Rb Sm Se Se Rb Sm Se", "substrate_atoms": 72, "positions_from_the_learned_potential_A": [[2.06, 2.57, 7.73], [4.12, 1.47, 6.96], [0.0, 0.03, 9.2], [2.06, 4.35, 9.39], [2.07, 2.94, 11.44], [0.0, 1.56, 11.37], [0.0, 0.0, 13.47], [2.06, 4.33, 13.47], [2.06, 2.96, 15.54], [0.0, 1.6, 15.54], [0.0, 0.0, 17.6], [2.06, 4.33, 17.6], [2.06, 2.96, 19.66], [0.0, 1.6, 19.66], [0.0, 0.0, 21.73], [2.06, 4.33, 21.73], [2.06, 2.96, 23.79], [0.0, 1.6, 23.79], [4.13, 17.74, 25.76], [2.06, 4.43, 25.81], [2.06, 2.91, 27.71], [4.13, 1.6, 27.76], [4.13, 17.55, 29.53], [2.06, 3.82, 29.93], [2.06, 8.5, 7.73], [4.12, 7.4, 6.96], [0.0, 5.96, 9.2], [2.06, 10.27, 9.39], [2.07, 8.87, 11.44], [0.0, 7.49, 11.37], [0.0, 5.93, 13.47], [2.06, 10.26, 13.47], [2.06, 8.89, 15.54], [0.0, 7.53, 15.54], [0.0, 5.93, 17.6], [2.06, 10.26, 17.6], [2.06, 8.89, 19.66], [0.0, 7.53, 19.66], [0.0, 5.93, 21.73], [2.06, 10.26, 21.73], [2.06, 8.89, 23.79], [0.0, 7.53, 23.79], [4.13, 6.05, 25.97], [2.06, 10.19, 25.94], [2.07, 8.96, 28.15], [0.0, 7.5, 28.27], [4.13, 5.34, 29.91], [2.06, 10.45, 30.14], [2.06, 14.43, 7.73], [4.12, 13.33, 6.96], [0.0, 11.89, 9.2], [2.06, 16.2, 9.39], [2.07, 14.8, 11.44], [0.0, 13.42, 11.37], [0.0, 11.86, 13.47], [2.06, 16.19, 13.47], [2.06, 14.82, 15.54], [0.0, 13.46, 15.54], [0.0, 11.86, 17.6], [2.06, 16.19, 17.6], [2.06, 14.82, 19.66], [0.0, 13.46, 19.66], [0.0, 11.86, 21.73], [2.06, 16.19, 21.73], [2.06, 14.82, 23.79], [0.0, 13.46, 23.79], [4.13, 11.83, 25.88], [2.06, 16.2, 25.77], [2.06, 14.9, 27.83], [4.13, 13.57, 27.85], [4.12, 12.05, 29.91], [2.07, 16.1, 29.95], [2.06, 9.82, 48.97], [4.13, 16.1, 49.04], [4.12, 11.59, 48.41], [2.06, 13.57, 48.41], [4.12, 11.6, 45.64], [2.06, 9.05, 45.59], [2.06, 13.57, 45.52], [4.12, 15.46, 45.3], [2.06, 13.47, 42.6], [4.12, 10.91, 42.39], [4.12, 15.36, 42.39], [2.06, 8.35, 42.18], [4.12, 15.35, 39.4], [2.06, 12.79, 39.19], [2.06, 8.35, 39.19], [4.12, 10.23, 38.98], [2.06, 8.22, 36.38], [4.12, 14.55, 36.02], [4.12, 10.1, 36.12], [2.06, 12.06, 35.76], [4.12, 9.73, 33.38], [2.06, 7.61, 32.07], [2.06, 11.57, 32.92], [4.12, 13.45, 32.29], [2.06, 0.92, 48.97], [4.13, 7.21, 49.04], [4.12, 2.7, 48.41], [2.06, 4.68, 48.41], [4.12, 2.7, 45.64], [2.06, 0.15, 45.59], [2.06, 4.68, 45.52], [4.12, 6.57, 45.3], [2.06, 4.58, 42.6], [4.12, 2.02, 42.39], [4.12, 6.47, 42.39], [2.06, 17.25, 42.18], [4.12, 6.46, 39.4], [2.06, 3.9, 39.19], [2.06, 17.24, 39.19], [4.12, 1.34, 38.98], [2.06, 17.11, 36.3], [4.13, 5.77, 35.97], [4.12, 1.26, 35.98], [2.06, 3.18, 35.74], [4.12, 1.14, 33.03], [2.05, 16.16, 33.08], [2.06, 3.12, 32.84], [4.12, 5.13, 32.72]], "relaxed_positions_A": [[2.06, 2.57, 7.73], [4.12, 1.47, 6.96], [0.0, 0.03, 9.2], [2.06, 4.35, 9.39], [2.07, 2.94, 11.44], [0.0, 1.56, 11.37], [0.0, 0.0, 13.47], [2.06, 4.33, 13.47], [2.06, 2.96, 15.54], [0.0, 1.6, 15.54], [0.0, 0.0, 17.6], [2.06, 4.33, 17.6], [2.06, 2.96, 19.66], [0.0, 1.6, 19.66], [0.0, 0.0, 21.73], [2.06, 4.33, 21.73], [2.06, 2.96, 23.79], [0.0, 1.6, 23.79], [4.13, 17.74, 25.78], [2.06, 4.43, 25.79], [2.06, 2.91, 27.68], [4.13, 1.6, 27.77], [4.13, 17.59, 29.61], [2.06, 3.82, 29.89], [2.06, 8.5, 7.73], [4.12, 7.4, 6.96], [0.0, 5.96, 9.2], [2.06, 10.27, 9.39], [2.07, 8.87, 11.44], [0.0, 7.49, 11.37], [0.0, 5.93, 13.47], [2.06, 10.26, 13.47], [2.06, 8.89, 15.54], [0.0, 7.53, 15.54], [0.0, 5.93, 17.6], [2.06, 10.26, 17.6], [2.06, 8.89, 19.66], [0.0, 7.53, 19.66], [0.0, 5.93, 21.73], [2.06, 10.26, 21.73], [2.06, 8.89, 23.79], [0.0, 7.53, 23.79], [4.13, 6.05, 25.99], [2.06, 10.2, 25.92], [2.06, 8.98, 28.13], [-0.0, 7.51, 28.26], [4.13, 5.34, 29.93], [2.06, 10.45, 30.1], [2.06, 14.43, 7.73], [4.12, 13.33, 6.96], [0.0, 11.89, 9.2], [2.06, 16.2, 9.39], [2.07, 14.8, 11.44], [0.0, 13.42, 11.37], [0.0, 11.86, 13.47], [2.06, 16.19, 13.47], [2.06, 14.82, 15.54], [0.0, 13.46, 15.54], [0.0, 11.86, 17.6], [2.06, 16.19, 17.6], [2.06, 14.82, 19.66], [0.0, 13.46, 19.66], [0.0, 11.86, 21.73], [2.06, 16.19, 21.73], [2.06, 14.82, 23.79], [0.0, 13.46, 23.79], [4.13, 11.84, 25.88], [2.06, 16.2, 25.77], [2.06, 14.92, 27.85], [4.13, 13.58, 27.85], [4.13, 12.05, 29.93], [2.06, 16.11, 29.97], [2.06, 9.74, 49.13], [4.13, 16.03, 49.19], [4.12, 11.52, 48.57], [2.06, 13.49, 48.57], [4.12, 11.52, 45.8], [2.06, 8.97, 45.75], [2.06, 13.5, 45.67], [4.12, 15.38, 45.45], [2.06, 13.4, 42.76], [4.12, 10.84, 42.55], [4.12, 15.29, 42.54], [2.06, 8.28, 42.33], [4.12, 15.27, 39.56], [2.06, 12.72, 39.35], [2.06, 8.27, 39.35], [4.12, 10.16, 39.14], [2.06, 8.14, 36.47], [4.12, 14.53, 36.18], [4.12, 10.06, 36.23], [2.06, 12.09, 35.83], [4.12, 9.67, 33.42], [2.06, 7.63, 32.01], [2.06, 11.57, 32.98], [4.12, 13.49, 32.24], [2.06, 0.85, 49.13], [4.13, 7.13, 49.19], [4.12, 2.62, 48.57], [2.06, 4.6, 48.57], [4.12, 2.63, 45.8], [2.06, 0.08, 45.75], [2.06, 4.6, 45.67], [4.12, 6.49, 45.45], [2.06, 4.5, 42.76], [4.12, 1.94, 42.55], [4.12, 6.39, 42.54], [2.06, 17.17, 42.33], [4.12, 6.38, 39.56], [2.06, 3.82, 39.35], [2.06, 17.16, 39.35], [4.12, 1.26, 39.14], [2.06, 17.04, 36.38], [4.12, 5.74, 36.04], [4.12, 1.22, 36.1], [2.06, 3.19, 35.81], [4.12, 1.07, 33.02], [2.06, 16.12, 33.14], [2.06, 3.11, 32.88], [4.12, 5.18, 32.74]], "largest_force_eV_per_A": 0.062}, "notes_on_the_results": {"warnings": ["In the slab of RbSmSe₂, the elements' potentials have shifted from the bulk's by amounts that differ by 0.53 eV, and their mean places its edges."]}, "run_times": ["structure search with the learned potential PET-MAD and D3 (120 atoms): 200 s on 16 vCPUs (AMD EPYC).", "r²SCAN+rVV10 potentials and edges of a bulk crystal in our DFT code, 2 runs (4 atoms): 5 to 6 s each on 16 vCPUs (AMD EPYC).", "HSE06 band edges of a bulk crystal in our DFT code (4 atoms): 7 s on 16 vCPUs (AMD EPYC).", "HSE06 band edges of a bulk crystal in our DFT code (4 atoms): 21 s on 16 vCPUs (AMD EPYC).", "r²SCAN+rVV10 relaxation of a slab in our DFT code, 5 runs (48 to 120 atoms): 56 to 978 s each on 16 vCPUs (AMD EPYC, Intel Xeon).", "r²SCAN+rVV10 single point of a slab in our DFT code, 5 runs (48 to 120 atoms): 24 to 213 s each on 16 vCPUs (AMD EPYC)."]}